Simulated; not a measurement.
{"formula": "CaAgAl2", "space_group": "R-3m", "property": "orbital make-up of the electronic states", "method": {"name": "r²SCAN, with Löwdin's projections of the states", "program": "our DFT code", "known_error": "In our tests on 61 crystals, our DFT code and VASP agreed within 0.05 eV on a centre and 1 point on a share nine times in ten, but another choice of orbitals often changes a share by 10 to 60% of itself, and typically moves a centre by 0.1 eV, or by 0.3 for an early metal's d and 0.7 for a metal's p."}, "notes": ["Our DFT code projects the states on free atoms' orbitals, made orthogonal by Löwdin's method, and our own script averages over energy, so counts and shares are approximate.", "A shell's centre is the mean energy of the middle 80% of its filled states, over all its element's atoms, and its marks are the means around their 10% and 90% points. Its count includes its share of the bonds, so a formally empty shell has one too.", "Energies are from the Fermi level, and states are counted down to −12 eV, or −17 for Al 3p. A shell may have gaps between its marks, so its centre is a mean and needn't be a level. Weight in a distant band can pull a mark far out, and the centre too.", "Densities of states are of both spins, and are converged to about 5%, except beside narrow peaks and in dips. Those at the Fermi level are averaged over about 0.1 eV, so beside a steep edge they take in its tail.", "The rest of the states lies in shells that aren't named, such as most elements' outer s, or in no orbital, as between the atoms. Most metals' empty p shells aren't projected on, so their neighbours' counts and shares take in part of that weight.", "The empty d shell of Ca is projected on for the shares, and not for the counts.", "The d shell of Ca is wide enough to take in part of the neighbours' states, so its weight at the Fermi level can be too high."], "caution": "The crystal's structure or ground state is in some doubt; see the notes after the results.", "values": {"filled_shells": {"Ag 4d": {"electrons_per_atom": 9.8, "centre_eV": -5.65, "lower_mark_eV": -6.4, "upper_mark_eV": -4.7}, "Al 3p": {"electrons_per_atom": 2.7, "centre_eV": -2.9, "lower_mark_eV": -6.9, "upper_mark_eV": -0.6}}, "states_at_the_fermi_level_per_eV_per_atom": 0.36, "mean_states_per_eV_per_atom_in_ranges_from_the_fermi_level": {"−1.5 to 0 eV": 0.4, "−0.3 to 0 eV": 0.35, "0 to 0.3 eV": 0.4, "0 to 1.5 eV": 0.35}, "shares_at_the_fermi_level_percent": {"Al 3p": 45, "Ca 3d": 27, "Ag 4d": 5, "the rest": 23}, "states_at_the_fermi_level_per_eV_per_atom_of_its_element": {"Ca 3d": 0.39, "Ag 4d": 0.067, "Al 3p": 0.33}}, "structure": {"cell": {"a": 5.587, "c": 26.81}, "sites": [["Ca", "3a", 0, 0, 0], ["Ca", "6c", 0, 0, 0.1435], ["Ag", "3b", 0, 0, 0.5], ["Ag", "6c", 0, 0, 0.3352], ["Al", "18h", 0.1644, 0.8356, 0.2512]], "relaxed_in": "r²SCAN", "starting_structure": "a guess, made by putting other elements into another crystal's structure, and relaxing or resizing it with learned potentials"}, "ground_state": {"method": "r²SCAN", "program": "our DFT code", "energy_above_hull_meV_per_atom": 1, "magnetic_order": "none"}, "notes_on_the_results": {"notes": ["Within 1.5 eV of the Fermi level the density of states, per eV and atom and averaged over about 0.1 eV, is highest (0.53) at −0.75 eV. Within 1.5 eV of the Fermi level it is lowest (0.27) at +1.30 eV.", "The remaining notes are on the crystal's structure and ground state.", "Learned potentials relaxed some other structures of this formula and put them higher, and DFT didn't calculate them, so one may still be lower."]}, "run_times": {"this_property": ["Our DFT code, r²SCAN single point with density of states, 2 runs (12 atoms, 8×8×8 k-mesh, 14×14×14 k-mesh for the density of states): 27 to 30 s each on 16 vCPUs (AMD EPYC).", "Of these, the runs added for the analysis of the shells (methods run: r²SCAN) used 7.2 vCPU-minutes.", "Of these, the runs added for the analysis of the Fermi level (methods run: r²SCAN) used 8.0 vCPU-minutes.", "A calculation may also rest on runs that weren't added for it."]}}